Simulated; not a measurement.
{"property": "nucleation of a metal on a surface: a small cluster", "metal": "Fe", "atoms": 2, "substrate": "4H-SiC(0001), with one H on each top Si atom", "series": ["Fe clusters on 4H-SiC(0001), with one H on each top Si atom, by the number of atoms", "Clusters of 2 atoms on 4H-SiC(0001), with one H on each top Si atom, by the metal", "Clusters of 2 Fe atoms, by the substrate"], "slab": "The slab was cut from the bulk crystal, with 4 bilayers and an H-capped back. The lowest bilayer and its H are held. Its cell has 120 atoms. It ends on a hexagonally stacked bilayer, which is one of this polytype's two sorts of terrace.", "method": "Plane-wave PAW DFT, with a dipole correction, a 2×2 k-mesh and 0.03 eV of Gaussian smearing, from which the energies are extrapolated to none. r²SCAN+rVV10 (cutoff 510 eV) chose the structures. PBEsol (510 eV) and rev-vdW-DF2 (510 eV) relaxed those again wherever they give a value, with no wider search. All are on r²SCAN+rVV10's lattice. HSE06+D3(BJ) (510 eV) gives single points on r²SCAN+rVV10's structures. In the DFT code each final energy had a search for lower electronic states with collinear spins, which doesn't try every magnetic order. There is no spin–orbit, zero-point or thermal term, and no vibrations were calculated. The free atom is in each method's lowest state, which needn't be the real atom's.", "search": "The learned potentials PET-MAD-S v1.6.0 and PET-OMat-S v1.0.0 (with D3) and a third one relaxed 430 random, grown and altered starts, and any that split or came within 4.3 Å of its periodic image was dropped. r²SCAN+rVV10 at 450 eV on a 1×1 k-mesh shifted off Γ began to relax 8 of their low structures, and went on with 4, of which 2 had the full settings. A potential also chose some of the relaxations' steps, but every structure here ends on DFT's own forces (at most 0.06 eV/Å, or 0.08 in the other relaxed methods).", "definitions": "On the learned potentials most of this metal's clusters break bonds of this surface, so flat and heaped ones aren't compared. The energies are of the lowest structure that was met by relaxing clusters onto the surface, and include any reaction, so the binding against free atoms is only a lower bound. A positive binding is a gain.", "known_errors": "This method missed our own marks against measurements. In r²SCAN+rVV10, dimers' binding on metals had a median error of 47% (0.09 eV; always guessing the measured median gives 34%), too strong in 6 of 14, with the right sign in 10 of 11 changes over 0.1 eV. Lone atoms' binding, nearly all on metals, had a median error of 26% (0.53 eV; always guessing the measured median gives 15%), too strong in 21 of 26, with the right sign in 48 of 62 changes over 0.1 eV. Whether the flat cluster of six is the lower gave the observed wetting in 50 of 59 pairs, and wrongly said 'wets' in 9 and 'does not wet' in 0, while guessing that metals alone are wetted gets 50. No nitride, silica or passivated face was among these. A search of twice the effort from another seed, on 5 random pairs of this sort, ended over 0.1 eV lower for 3 of 10 structures and as much higher for 1 (by at most 0.6 eV, or 4% of that one's binding against free atoms).", "doubts": ["Some of these results are doubtful; see the notes after them."], "energies_eV": {"binding per atom, against lone adatoms": {"r²SCAN+rVV10": 0.5, "PBEsol": 0.47, "rev-vdW-DF2": 0.53, "HSE06+D3(BJ)": 0.47}, "energy per atom over the bulk metal": {"r²SCAN+rVV10": 2.55, "PBEsol": 2.2, "rev-vdW-DF2": 2.44}, "binding per atom, against free atoms": {"r²SCAN+rVV10": 2.33, "PBEsol": 3.46, "rev-vdW-DF2": 2.59, "HSE06+D3(BJ)": 1.43}}, "agreement_on_the_sign": {"binding per atom, against lone adatoms": "all 4 methods agree"}, "structures_in_r²SCAN+rVV10": {"surface_cell_ang": [[10.65, 0.0], [-5.33, 9.22]], "lowest": {"shape": "a line", "distances_between_neighbours_ang": [2.49], "each_atom's_nearest_in_the_slab_ang": ["H 1.66, H 1.69, H 1.86, C 2.23, Si 2.24, Si 2.27", "H 1.66, H 1.69, H 1.86, C 2.24, Si 2.24, Si 2.28"], "heights_over_the_clean_slab's_highest_atom_but_H_ang": [1.53, 1.53], "slab_bonds_parted": {"H–Si": 1}, "largest_move_of_a_slab_atom_but_H_ang": 0.07, "bader_charge_e": 0.73, "atoms'_Hirshfeld_moments_muB": [2.1, 2.1], "moment_of_the_cell_muB": 4.0, "highest_filled_and_lowest_empty_level_on_the_mesh_from_the_vacuum_eV": [-4.27, -3.4], "binding_within_the_cluster_lifted_off_and_frozen_eV": 1.68, "binding_of_that_frozen_cluster_to_the_slab_eV": 2.99, "distance_to_its_periodic_image_ang": 8.6, "atoms_from_its_middle_ang": ["Fe 1.08 -0.62 0.00", "Fe -1.08 0.62 0.00"], "nearest_slab_atoms_ang": ["H 0.14 0.24 1.06", "H 2.34 0.50 0.07", "H -0.73 2.27 0.07", "H -2.93 0.47 -0.01", "H 1.88 -2.30 -0.01", "C 1.24 -0.92 -2.21", "C -1.42 0.61 -2.21", "Si 2.13 0.62 -1.54", "Si -0.52 2.15 -1.54", "Si -0.56 -0.97 -1.54", "Si -3.15 0.61 -1.55", "Si 2.11 -2.43 -1.55"]}}, "states_in_HSE06+D3(BJ)": {"lowest": {"moment_of_the_cell_muB": 4.0, "highest_filled_and_lowest_empty_level_on_the_mesh_from_the_vacuum_eV": [-4.4, -3.2]}, "clean slab": {"band_edges_from_the_vacuum_on_a_3x3_mesh_through_Gamma_eV": [-6.5, -3.08]}}, "lone_adatom": {"binding_against_the_free_atom_eV": {"r²SCAN+rVV10": 1.83, "PBEsol": 2.99, "rev-vdW-DF2": 2.07, "HSE06+D3(BJ)": 0.96}, "in_r²SCAN+rVV10": {"each_atom's_nearest_in_the_slab_ang": ["H 1.67, H 1.67, H 1.76, C 2.19, Si 2.23, Si 2.23, Si 2.45"], "heights_over_the_clean_slab's_highest_atom_but_H_ang": [1.46], "largest_move_of_a_slab_atom_but_H_ang": 0.1, "bader_charge_e": 0.24, "atoms'_Hirshfeld_moments_muB": [2.0], "moment_of_the_cell_muB": 2.0, "highest_filled_and_lowest_empty_level_on_the_mesh_from_the_vacuum_eV": [-4.55, -3.23]}}, "free_atom's_unpaired_electrons": {"r²SCAN+rVV10": 4.0, "PBEsol": 4.0, "rev-vdW-DF2": 4.0, "HSE06+D3(BJ)": 4.0}, "bulk_metal_cohesive_energy_eV": {"r²SCAN+rVV10": 4.88, "PBEsol": 5.66, "rev-vdW-DF2": 5.03}, "clean_slab_in_r²SCAN+rVV10": {"band_edges_from_the_vacuum_on_a_3x3_mesh_through_Gamma_eV": [-6.13, -3.29]}, "notes_on_the_results": {"doubts": ["On the learned potentials, bonds of the slab parted under 97% of the clusters of four that were let down on it. Such structures are many, so a lower one may well have been missed, for the lone adatom too."]}, "run_times": ["relaxations with a learned potential, and not DFT, 3 runs (121 to 122 atoms): 6 to 12 s each on one shared H100.", "search for a cluster's structures on the learned potential PET-MAD-S v1.6.0, 2 runs (121 to 122 atoms): 578 to 1,684 s each on 8 vCPUs (AMD EPYC).", "search for a cluster's structures on the learned potential PET-OMat-S v1.0.0, 2 runs (121 to 122 atoms): 388 to 673 s each on 8 vCPUs (AMD EPYC).", "r²SCAN+rVV10 points of a first look at a cluster, in the DFT code, 8 runs (121 to 122 atoms): 11 to 44 s each on one H100.", "r²SCAN+rVV10 points of a first look at a cluster (first steps chosen on PET-MAD-S v1.6.0, corrected to them), in the DFT code, 3 runs (121 to 122 atoms): 20 to 21 s each on one H100.", "r²SCAN+rVV10 points of a first look at a cluster (first steps chosen on PET-OMat-S v1.0.0, corrected to them), in the DFT code, 5 runs (121 to 122 atoms): 18 to 25 s each on one H100.", "r²SCAN+rVV10 points that relax a cluster (first steps chosen on PET-OMat-S v1.0.0, corrected to them), in the DFT code, 4 runs (121 to 122 atoms): 21 to 26 s each on one H100.", "r²SCAN+rVV10 points that relax a cluster, in the DFT code, 3 runs (121 to 122 atoms): 9 to 44 s each on one H100.", "r²SCAN+rVV10 points that relax a cluster, with the search for lower states (first steps chosen on PET-OMat-S v1.0.0, corrected to them), in the DFT code (122 atoms): 35 s on one H100.", "r²SCAN+rVV10 points that relax a cluster, with the search for lower states, in the DFT code (122 atoms): 21 s on one H100.", "PBEsol points that relax a cluster, with the search for lower states (first steps chosen on PET-OMat-S v1.0.0, corrected to them), in the DFT code (122 atoms): 27 s on one H100.", "rev-vdW-DF2 points that relax a cluster, with the search for lower states (first steps chosen on PET-OMat-S v1.0.0, corrected to them), in the DFT code (122 atoms): 31 s on one H100.", "HSE06+D3(BJ) single point of a cluster on its slab, with the search for lower states, in the DFT code, 2 runs (121 to 122 atoms): 42 to 63 s each on one H100.", "r²SCAN+rVV10 single points of a cluster lifted off its slab, with the search for lower states, in the DFT code (2 atoms): 17 s on one H100.", "r²SCAN+rVV10 relaxation of a clean slab (120 atoms): 79 s on 16 vCPUs (AMD EPYC).", "test of whether clusters break a slab's bonds, on the learned potential PET-MAD-S v1.6.0 (124 atoms): 299 s on 4 vCPUs (Intel Xeon).", "test of whether clusters break a slab's bonds, on the learned potential PET-OMat-S v1.0.0 (124 atoms): 314 s on 4 vCPUs (AMD EPYC).", "drawing of a cluster's random starts, 5 runs (121 to 123 atoms): 2 to 4 s each on 4 vCPUs (AMD EPYC, Intel Xeon).", "r²SCAN+rVV10 points that relax a cluster (first steps chosen on PET-MAD-S v1.6.0, corrected to them), in the DFT code (121 atoms): 28 s on one H100.", "r²SCAN+rVV10 points that relax a cluster, with the search for lower states (first steps chosen on PET-MAD-S v1.6.0, corrected to them), in the DFT code (121 atoms): 28 s on one H100.", "PBEsol relaxation of a clean slab, 2 runs (120 atoms): 12 to 90 s each on 16 vCPUs (AMD EPYC).", "PBEsol points that relax a cluster, with the search for lower states (first steps chosen on PET-MAD-S v1.6.0, corrected to them), in the DFT code (121 atoms): 30 s on one H100.", "rev-vdW-DF2 relaxation of a clean slab, 2 runs (120 atoms): 23 to 136 s each on 16 vCPUs (AMD EPYC).", "rev-vdW-DF2 points that relax a cluster, with the search for lower states (first steps chosen on PET-MAD-S v1.6.0, corrected to them), in the DFT code (121 atoms): 29 s on one H100.", "r²SCAN+rVV10 single point of a clean slab, with the search for lower states, in the DFT code (120 atoms): 78 s on 16 vCPUs (AMD EPYC).", "r²SCAN+rVV10 states of a free atom in the DFT code (1 atoms): 74 s on 8 vCPUs (AMD EPYC).", "r²SCAN+rVV10 relaxation of a bulk metal in the DFT code (1 atoms): 10 s on 8 vCPUs (AMD EPYC).", "r²SCAN+rVV10 single point of a clean slab, for its band edges, in the DFT code (120 atoms): 10 s on one H200.", "PBEsol single point of a clean slab, with the search for lower states, in the DFT code (120 atoms): 57 s on 16 vCPUs (AMD EPYC).", "PBEsol states of a free atom in the DFT code (1 atoms): 42 s on 8 vCPUs (AMD EPYC).", "PBEsol relaxation of a bulk metal in the DFT code (1 atoms): 9 s on 8 vCPUs (AMD EPYC).", "rev-vdW-DF2 single point of a clean slab, with the search for lower states, in the DFT code (120 atoms): 67 s on 16 vCPUs (AMD EPYC).", "rev-vdW-DF2 states of a free atom in the DFT code (1 atoms): 270 s on 8 vCPUs (AMD EPYC).", "rev-vdW-DF2 relaxation of a bulk metal in the DFT code (1 atoms): 11 s on 8 vCPUs (AMD EPYC).", "HSE06+D3(BJ) single point of a clean slab, with the search for lower states, in the DFT code (120 atoms): 38 s on one H200.", "HSE06+D3(BJ) states of a free atom in the DFT code (1 atoms): 283 s on 8 vCPUs (Intel Xeon).", "HSE06+D3(BJ) single point of a clean slab, for its band edges, in the DFT code (120 atoms): 13 s on one H200."]}